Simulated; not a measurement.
{"formula": "Pd3Sb2S2", "space_group": "I2_13", "property": "Bader charges", "method": {"name": "r²SCAN, with Bader's analysis of the density", "program": "our DFT code", "known_error": "In our tests on over 100 crystals, our DFT code's and VASP's mean charges of an element differed by 0.01 e in the median, and by about 0.3 e at most, in perchlorates, where our DFT code's match a calculation with all the electrons."}, "notes": ["A Bader charge is not an oxidation state: in a salt it's usually smaller, and in an alloy it also counts how the atoms share the space.", "Our own script averages the atoms' charges, and gives any maximum of the density on a bond between two like atoms of a non-metal or metalloid to those atoms.", "Electrons between the atoms, as in an electride, count as an atom's unless the density has a maximum there.", "The values leave out spin–orbit coupling."], "values": {"mean_charges_e": {"Pd": -0.06, "Sb": 0.57, "S": -0.49}, "mean_basin_volumes_Å3": {"Pd": 17.5, "Sb": 23.2, "S": 20.7}}, "structure": {"cell": {"a": 8.246}, "sites": [["Pd", "12b", 0.2899, 0, 0.25], ["Sb", "8a", 0.0116, 0.0116, 0.0116], ["S", "8a", 0.2819, 0.2819, 0.2819]], "relaxed_in": "r²SCAN", "starting_structure": "a guess, made by putting other elements into another crystal's structure, and relaxing or resizing it with learned potentials"}, "ground_state": {"method": "r²SCAN", "program": "our DFT code", "energy_above_hull_meV_per_atom": 89, "magnetic_order": "none"}, "run_times": {"this_property": ["Our DFT code, r²SCAN single point with Bader charges (14 atoms, 7×7×7 k-mesh): 34 s on 4 vCPUs (Intel Xeon)."]}}